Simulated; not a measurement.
{"formula": "Ni14CuIn", "space_group": "Amm2", "property": "orbital make-up of the electronic states", "method": {"name": "r²SCAN, with Löwdin's projections of the states", "program": "our DFT code", "known_error": "In our tests on 61 crystals, our DFT code and VASP agreed within 0.05 eV on a centre and 1 point on a share nine times in ten, but another choice of orbitals often changes a share by 10 to 60% of itself, and typically moves a centre by 0.1 eV, or by 0.3 for an early metal's d and 0.7 for a metal's p."}, "notes": ["Our DFT code projects the states on free atoms' orbitals, made orthogonal by Löwdin's method, and our own script averages over energy, so counts and shares are approximate.", "A shell's centre is the mean energy of the middle 80% of its filled states, over all its element's atoms, and its marks are the means around their 10% and 90% points. Its count includes its share of the bonds, so a formally empty shell has one too.", "Energies are from the Fermi level, and states are counted down to −12 eV, or −17 for In 5s and In 5p. A shell may have gaps between its marks, so its centre is a mean and needn't be a level. Weight in a distant band can pull a mark far out, and the centre too.", "Densities of states are of both spins, and are converged to about 5%, except beside narrow peaks and in dips. Those at the Fermi level are averaged over about 0.1 eV, so beside a steep edge they take in its tail.", "The rest of the states lies in shells that aren't named, such as most elements' outer s, or in no orbital, as between the atoms. Most metals' empty p shells aren't projected on, so their neighbours' counts and shares take in part of that weight.", "These states are calculated without spin–orbit coupling, which would split In 5p.", "The remaining notes are on the crystal's structure and ground state.", "r²SCAN can give a metal moments that are too large, or that the real one lacks, and can choose the wrong order."], "structure": {"cell": {"a": 8.202, "b": 5.01, "c": 8.68}, "sites": [["Ni", "2a", 0, 0, 0], ["Ni", "2a", 0, 0, 0.5006], ["Ni", "4c", 0.2416, 0, 0.163], ["Ni", "4c", 0.2489, 0, 0.6656], ["Ni", "4d", 0, 0.2489, 0.7483], ["Ni", "4e", 0.5, 0.2501, 0.083], ["Ni", "8f", 0.2396, 0.246, 0.9176], ["Cu", "2b", 0.5, 0, 0.835], ["In", "2b", 0.5, 0, 0.3334]], "relaxed_in": "r²SCAN", "starting_structure": "a guess, made by putting other elements into a known structure and scaling its cell"}, "values": {"filled_shells": {"Ni 3d": {"electrons_per_atom": 8.8, "centre_eV": -2.18, "lower_mark_eV": -4.1, "upper_mark_eV": -0.7}, "Cu 3d": {"electrons_per_atom": 9.7, "centre_eV": -3.23, "lower_mark_eV": -4.5, "upper_mark_eV": -1.5}, "In 5s": {"electrons_per_atom": 1.3, "centre_eV": -7.43, "lower_mark_eV": -9.5, "upper_mark_eV": -2.5}, "In 5p": {"electrons_per_atom": 2.7, "centre_eV": -4.45, "lower_mark_eV": -7.0, "upper_mark_eV": -1.4}}, "states_at_the_fermi_level_per_eV_per_atom": 1.1, "mean_states_per_eV_per_atom_in_ranges_from_the_fermi_level": {"−1.5 to 0 eV": 1.87, "−0.3 to 0 eV": 1.12, "0 to 0.3 eV": 1.11, "0 to 1.5 eV": 0.61}, "shares_at_the_fermi_level_percent": {"Ni 3d": 90, "In 5p": 1, "Cu 3d": 1, "In 5s": 1, "the rest": 7}, "states_at_the_fermi_level_per_eV_per_atom_of_its_element": {"Ni 3d": 1.13, "Cu 3d": 0.16, "In 5s": 0.094, "In 5p": 0.24}}, "ground_state": {"method": "r²SCAN", "program": "our DFT code", "energy_above_hull_meV_per_atom": 80, "magnetic_order": "ferromagnetic"}, "notes_on_the_results": {"notes": ["Within 1.5 eV of the Fermi level the density of states, per eV and atom and averaged over about 0.1 eV, is highest (3.05) at −1.10 eV. Within 1.5 eV of the Fermi level it is lowest (0.30) at +1.40 eV."]}, "run_times": {"this_property": ["Our DFT code, r²SCAN single point with density of states (16 atoms, 320 k-points, 1,800-point k-mesh for the density of states, spin-polarised): 6.9 min on 16 vCPUs (Intel Xeon)."]}}